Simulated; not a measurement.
{"material": "P-3m1 GeSb₄Te₇(0001) on P4/nmm SmSF(001)", "family": "junctions of semiconductors and insulators", "design": {"substrate": "SmSF", "film": "GeSb4Te7", "fit": 1}, "method": "Our DFT code. r²SCAN+rVV10 with PAW at 480 eV and a dipole correction, on two stoichiometric slabs that meet at one interface, in vacuum. A metal's slab is about 12 Å thick, and another's about 18 to 22 Å, or less in the densest crystals. The learned potential PET-MAD, with D3, thins the strained film, relaxes each slab's far face, and searches the placings of a few stored endings. It moves a magnetic metal, and some other magnets, only as a whole, and those thin as a usual metal does. For up to three pairs of endings, DFT then relaxes up to 6 Å on each side of the interface, with the rest of the film rigid, and the same atoms of each slab alone. The values are those of the pair with the highest work of separation less the cost of its two cuts, which is the potential's less what the bare slabs gain in DFT. Band edges are the unstrained bulk crystals' in HSE06, plus spin–orbit shifts from r²SCAN in VASP where an element is as heavy as Cu (in a magnet, only with Se, Br, Te or I). They are lined up by the atoms' potentials in each slab's middle, and followed to the interface along any field there. Where a metal's carriers enter r²SCAN's own bands, they are read just behind the relaxed atoms. The crystals were relaxed once beforehand in VASP's r²SCAN+rVV10, and PET-MAD ranked their faces.", "check_against_measurements": {"summary": "The valence offsets were compared with published measurements on 103 pairs, whatever face was measured, and the conduction offsets on 40, many of them derived from measured gaps. They were 0.91 and 0.93 eV off (root mean square). Half of the valence offsets were within 0.38 eV, but 19 missed by over 1 eV, and the worst by 3.9 eV. Sorted afterwards, those with a face that is said to be made neutral by a partly filled plane, or with a warning of a field, did no better than predicting no change, and those with a gap of over 6 eV were about 1.2 eV off. The work and the dipole are unchecked. About a fifth of the library was added after this comparison: most of its magnets, ordered alloys and semimetals, every crystal of over 24 atoms, and those with Pr, Nd or a noble gas.", "properties": {"valence offset": {"bar": "missed, with a mean error in a change of 0.92 eV, against a bar of 0.35 and 1.76 for predicting no change", "least_change_taken_as_resolved": "0.95 eV"}, "conduction offset": {"bar": "missed, with a mean error in a change of 0.70 eV, against a bar of 0.35 and 1.42 for predicting no change", "least_change_taken_as_resolved": "0.95 eV"}}}, "known_limit": "Where our DFT code holds a lanthanide's 4f shell in the core, it uses pslibrary's PAW files with an added f projector. That projector was set by agreement with VASP, so a repeat in VASP isn't wholly independent.", "no_result": "The electrons did not reach self-consistency.", "run_times": ["structure search with the learned potential PET-MAD and D3 (228 atoms): 383 s on 16 vCPUs (AMD EPYC).", "r²SCAN+rVV10 potentials and edges of a bulk crystal in our DFT code, 2 runs (6 to 12 atoms): 4 to 17 s each on 16 vCPUs (AMD EPYC).", "HSE06 band edges of a bulk crystal in our DFT code (12 atoms): 36 s on 16 vCPUs (AMD EPYC).", "HSE06 band edges of a bulk crystal in our DFT code (6 atoms): 72 s on 16 vCPUs (Intel Xeon)."]}